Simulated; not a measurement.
{"formula": "Sc8PdIn3", "space_group": "P6_3mc", "property": "Bader charges", "method": {"name": "r²SCAN, with Bader's analysis of the density", "program": "our DFT code", "known_error": "In our tests on over 100 crystals, our DFT code's and VASP's mean charges of an element differed by 0.01 e in the median, and by about 0.3 e at most, in perchlorates, where our DFT code's match a calculation with all the electrons."}, "notes": ["Sites are numbered by element in the order of the structure's list, and are given only where an element's atoms differ by 0.05 e or more.", "A Bader charge is not an oxidation state: in a salt it's usually smaller, and in an alloy it also counts how the atoms share the space.", "Our own script averages the atoms' charges, and gives any maximum of the density on a bond between two like atoms of a non-metal or metalloid to those atoms.", "Electrons between the atoms, as in an electride, count as an atom's unless the density has a maximum there."], "caution": "The crystal's structure or ground state is in some doubt; see the notes after the results.", "structure": {"cell": {"a": 9.866, "c": 6.407}, "sites": [["Sc", "2a", 0, 0, 0], ["Sc", "2b", "1/3", "2/3", 0.1242], ["Sc", "6c", 0.1747, 0.8253, 0.7672], ["Sc", "6c", 0.4765, 0.5235, 0.4881], ["Pd", "2b", "1/3", "2/3", 0.7166], ["In", "6c", 0.1644, 0.8356, 0.2459]], "relaxed_in": "r²SCAN", "starting_structure": "a guess, made by putting other elements into another crystal's structure, and relaxing or resizing it with learned potentials"}, "values": {"mean_charges_e": {"Sc": 1.32, "Pd": -3.19, "In": -2.44}, "charges_of_unlike_sites_e": {"Sc1": 1.29, "Sc2": 1.37, "Sc3": 1.33, "Sc4": 1.29}, "mean_basin_volumes_Å3": {"Sc": 14.0, "Pd": 37.8, "In": 40.1}}, "ground_state": {"method": "r²SCAN", "program": "our DFT code", "energy_above_hull_meV_per_atom": 3, "magnetic_order": "antiferromagnetic"}, "notes_on_the_results": {"notes": ["The remaining notes are on the crystal's structure and ground state.", "DFT often gives a metal weak moments that the real one lacks, so this one's may not be real."]}, "run_times": {"this_property": ["Our DFT code, r²SCAN single point with Bader charges (48 atoms, 144 k-points, spin-polarised): 76 min on 16 vCPUs (Intel Xeon)."]}}